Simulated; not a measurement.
{"formula": "Cs2TlNbS4", "space_group": "C2/m", "property": "Bader charges", "method": {"name": "r²SCAN+rVV10, with Bader's analysis of the density", "program": "our DFT code", "known_error": "In our tests on over 100 crystals, our DFT code's and VASP's mean charges of an element differed by 0.01 e in the median, and by about 0.3 e at most, in perchlorates, where our DFT code's match a calculation with all the electrons."}, "notes": ["A Bader charge is not an oxidation state: in a salt it's usually smaller, and in an alloy it also counts how the atoms share the space.", "Our own script averages the atoms' charges, and gives any maximum of the density on a bond between two like atoms of a non-metal or metalloid to those atoms.", "The values leave out spin–orbit coupling.", "The remaining notes are on the crystal's structure and ground state.", "The gap in r²SCAN+rVV10 is typically 20 to 30% too narrow, by our tests."], "structure": {"cell": {"a": 9.974, "b": 10.912, "c": 9.968, "beta": 99.66}, "sites": [["Cs", "4g", 0, 0.224, 0], ["Cs", "4i", 0.3455, 0, 0.3507], ["Tl", "4h", 0, 0.1875, 0.5], ["Nb", "4i", 0.2305, 0, 0.775], ["S", "4i", 0.0028, 0, 0.2824], ["S", "4i", 0.2894, 0, 0.0038], ["S", "8j", 0.1949, 0.329, 0.3199]], "relaxed_in": "r²SCAN+rVV10", "starting_structure": "a guess, made by putting other elements into another crystal's structure, and relaxing or resizing it with learned potentials"}, "values": {"mean_charges_e": {"Cs": 0.83, "Tl": 0.58, "Nb": 1.91, "S": -1.04}, "mean_basin_volumes_Å3": {"Cs": 39.2, "Tl": 29.9, "Nb": 14.5, "S": 36.0}}, "ground_state": {"method": "r²SCAN+rVV10", "program": "our DFT code", "energy_above_hull_meV_per_atom": 0, "magnetic_order": "none"}, "notes_on_the_results": {"notes": ["The remaining notes are on the crystal's structure and ground state.", "The crystal's relaxation began in space group P-1 with 16 atoms in the primitive cell, and ended within 0.03 Å of the higher symmetry of space group C2/m."]}, "run_times": {"this_property": ["Our DFT code, r²SCAN+rVV10 single point with Bader charges (16 atoms, 75 k-points): 23 s on 16 vCPUs (Intel Xeon)."]}}